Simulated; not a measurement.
{"reaction": "NbBr5 + CH3 → NbBr4 + CH3Br", "what": "Abstraction in the gas: CH3 takes Br from Nb.", "about": "One reaction of two uncharged molecules in the gas. The first is a precursor for atomic layer or chemical vapour deposition, a fragment of one or the product of its earlier exchanges, and the other a co-reactant, etchant, by-product or radical that it may meet. Such reactions run where doses overlap, and are only analogues of those on a surface. The reaction was listed by rule, so the same pair may react faster in another way, and its molecules may never have been made. Each is taken as a monomer, though some, such as BH3 and many of Al's, dimerise. Formulas show which atoms are joined, and no multiple bonds.", "method": {"program": "PySCF 2.15.1, in Gaussian basis sets with density fitting. Elements beyond Kr have scalar-relativistic core potentials, and lighter ones no relativity.", "search": "The learned potential OrbMol-v2 searched each molecule's shapes, conformers and spins. It sought the path from random guesses with the bonds half made, and by drawing the free molecules together, and followed each saddle down on both sides. Isomers of one complex are taken to interconvert freely.", "structures": "The lowest few forms of each molecule and the lowest path's saddles were relaxed in ωB97X-D3(BJ), in def2-TZVP with def2-SVP on C and H. So were that path's intermediates, and the reactants' complex and the deepest one where the potential binds them by over 34 kJ/mol, in one whole spin. That functional also gave the harmonic vibrations (by finite differences), the dipoles, the Mayer bond orders and the Hirshfeld charges, whose free atoms are spherical, spin-restricted Hartree–Fock ones.", "energies": "Single points on those structures in def2-TZVPD, with no counterpoise correction. ωB97M-V is the main method, and each molecule has the spin that is lowest in it. Open shells are unrestricted, and so is a singlet saddle, pair's complex or molecule with a partly filled d shell, where ωB97X-D3(BJ) finds that lower. Those states were tested for stability only in that functional, from which the others start. The d⁰ molecules of Cr, Ru and Os were tested too, unless a doubt says otherwise, but are taken as open shells only where all four functionals prefer that by 8 kJ/mol or more, since exact exchange favours it. Other singlet molecules are restricted and untested. r²SCAN has no exact exchange, and usually puts barriers too low. Spin–orbit coupling is left out, but for the levels of free O, OH and halogen atoms, which are from separate first-order PBE0 runs in our DFT code.", "CCSD(T)": "On restricted Hartree–Fock orbitals with a frozen core, in def2-TZVPP, plus MP2's change on going to def2-QZVPP. It isn't extrapolated to a complete basis. Transition metals' outer s and p shells, and the d shells of Ga to Br and In to I, are correlated in these valence bases with no counterpoise correction, which overbinds their saddles and complexes (by up to 26 kJ/mol, or 39%, in a few tests in MP2).", "thermal_terms": "Ideal gases at 1 bar, of rigid rotors with unscaled harmonic vibrations, each in one conformer. The entropy of modes under about 100 cm⁻¹ is damped by Grimme's formula. All the methods share these terms.", "rates": "Transition-state theory from the free reactants over each saddle, with Eckart's tunnelling. That is in series with their meeting, as hard spheres 5 Å across, and with the products' parting, by detailed balance with such a meeting (or for a single product, with its falling apart at kT/h). They're forward rates, in the limit of high pressure, with any complex in a steady state. An error of 10 kJ/mol changes one eightfold at 300 °C. The shared entropies' error can be tenfold too, and isn't in the spread."}, "known_errors": ["Against measurements on small molecules, ωB97M-V missed three of our five marks. Its reaction enthalpies are off by 7 kJ/mol on average (8%) in 27 cases with no transition metal, which passed, and by 20 (24%) in 14 with one, which missed. Its 16 rates of abstraction are off threefold on average, which passed. Its 12 other rates are off twentyfold, and their changes between like cases by 106%, which missed. The worst are its only two of transition metals: Ti(NMe2)4 with NH3 is ten million times too slow, for no known reason, and Fe(CO)4 with H2, which changes spin, 20,000 times too fast. Its 20 activation energies are off by 7 kJ/mol (42%), which missed. In that order CCSD(T), which lacks that Ti case, is off by 6%, 16%, elevenfold, eightfold and 21%. Four more cases have no calculated rate. Nearly all the rates are of silanes and germanes, and none is of Mo, W, Ru, Rh or Ir, nor of an exchange between centres, a silylation, an addition to an oxo or a transfer of O.", "In 47 random cases with a rate, most of them small, a separate search from other random starts gave one over ten times higher in 1 (2%), by 300,000 times, and over ten times lower in 2.", "DFT refines only the potential's lowest saddle for a stage, unless that fails. "], "molecules": {"NbBr5": {"spin": "singlet", "reacting_bonds": ["Nb–Br 2.45 Å, order 1.16"], "charges_e": ["Nb +0.61"], "dipole_D": 0.01, "symmetry_number": 6}, "CH3": {"spin": "doublet", "dipole_D": 0.0, "symmetry_number": 6}, "NbBr4": {"spin": "doublet", "charges_e": ["Nb +0.55"], "dipole_D": 0.0, "symmetry_number": 4}, "CH3Br": {"spin": "singlet", "reacting_bonds": ["C–Br 1.93 Å, order 1.00"], "charges_e": ["C -0.10"], "dipole_D": 1.89, "symmetry_number": 3}}, "reaction_enthalpy_at_298_K_kJ_mol": {"ωB97M-V": -111.2, "PW6B95-D3(BJ)": -85.1, "PBE0-D3(BJ)": -83.5, "r²SCAN-D4": -49.3, "CCSD(T)": -83.0, "range": "61.9 kJ/mol, 75% of their mean size", "signs": "agree"}, "of_which_zero_point_kJ_mol": 17.5, "reaction_entropy_at_298_K_J_mol_K": 21.5, "ωB97M-V_reaction_free_energy_at_1_bar_kJ_mol": {"100 °C": -118.9, "200 °C": -120.2, "300 °C": -121.1, "400 °C": -121.8}, "paths": [{"whole_spin": "doublet", "tries": 264, "path": "The lowest found. A lower one may exist.", "stages": [{"saddle_between": "the reactants' complex and the products' complex, by descents in DFT", "imaginary_mode_cm-1": "328i", "enthalpy_over_the_free_reactants_at_298_K_kJ_mol": {"ωB97M-V": 9.9, "PW6B95-D3(BJ)": -2.2, "PBE0-D3(BJ)": -2.3, "r²SCAN-D4": -2.4, "range": "12.3 kJ/mol, of values near zero", "signs": "differ"}, "of_which_zero_point_kJ_mol": 8.1, "entropy_at_298_K_J_mol_K": -121.7, "parting": ["Nb–Br 2.45 Å, order 1.12"], "forming": ["C–Br 2.70 Å, order 0.20"], "charge_on_the_first_reactants_atoms_e": -0.05, "spin_on_them": 0.25, "structure_Å": "Nb 0.00 0.00 0.00; Br 0.57 2.37 -0.24; Br -0.76 -2.32 0.23; Br -1.18 0.56 2.03; Br 2.31 -0.61 0.22; Br -0.92 0.05 -2.24; C 3.24 2.80 -0.19; H 3.43 2.39 0.80; H 3.12 3.88 -0.31; H 3.49 2.20 -1.07"}], "lowest_complexes_found": [{"what": "the products' complex", "enthalpy_over_the_free_reactants_at_298_K_kJ_mol": {"ωB97M-V": -141.4, "PW6B95-D3(BJ)": -115.7, "PBE0-D3(BJ)": -114.2, "r²SCAN-D4": -73.9, "range": "67.5 kJ/mol, 61% of their mean size", "signs": "agree"}, "entropy_at_298_K_J_mol_K": -122.9, "parting": ["Nb–Br 2.79 Å, order 0.42"], "forming": ["C–Br 1.93 Å, order 0.97"], "charge_on_the_first_reactants_atoms_e": -0.12, "spin_on_them": 0.99}, {"what": "the reactants' complex", "enthalpy_over_the_free_reactants_at_298_K_kJ_mol": {"ωB97M-V": -22.5, "PW6B95-D3(BJ)": -27.6, "PBE0-D3(BJ)": -23.2, "r²SCAN-D4": -18.5, "range": "9.1 kJ/mol, 40% of their mean size", "signs": "agree"}, "entropy_at_298_K_J_mol_K": -119.6, "parting": ["Nb–Br 2.45 Å, order 1.16"], "forming": ["C–Br 3.30 Å, order 0.00"], "other_bonds_between_the_two": ["Nb–C 2.86 Å, order 0.39"], "charge_on_the_first_reactants_atoms_e": -0.09, "spin_on_them": 0.23}]}], "rates": {"°C": [100, 200, 300, 400], "log10_rate_constant_cm3_per_molecule_and_s": {"ωB97M-V": [-14.2, -13.8, -13.5, -13.3], "PW6B95-D3(BJ)": [-12.6, -12.5, -12.5, -12.4], "PBE0-D3(BJ)": [-12.6, -12.5, -12.5, -12.4], "r²SCAN-D4": [-12.6, -12.5, -12.5, -12.4], "range": [1.6, 1.3, 1.0, 0.9]}, "ωB97M-V_log10_chance_per_collision": [-5.0, -4.6, -4.4, -4.2], "ωB97M-V_limited_at_300_°C_by": "a saddle", "ωB97M-V_tunnelling_factor_at_the_highest_saddle": [1.1, 1.0, 1.0, 1.0]}, "run_times": ["search over shapes, conformers and spins, with the learned potential OrbMol-v2, 4 runs (4 to 6 atoms): 13 to 20 s each on 4 vCPUs (AMD EPYC).", "ωB97X-D3(BJ) relaxations and vibrations, and single points in four functionals, in PySCF (6 atoms): 955 s on 8 vCPUs (AMD EPYC).", "ωB97X-D3(BJ) relaxations and vibrations, and single points in four functionals, in PySCF, 2 runs (4 to 5 atoms): 17 to 45 s each on 4 vCPUs (AMD EPYC).", "ωB97X-D3(BJ) relaxations and vibrations, and single points in four functionals, in PySCF (5 atoms): 1,757 s on 16 vCPUs (AMD EPYC).", "search for a reaction's path, with the learned potential OrbMol-v2, 2 runs (10 atoms): 185 to 299 s each on 16 vCPUs (AMD EPYC).", "ωB97X-D3(BJ) saddle search and vibrations, and single points in four functionals, in PySCF (10 atoms): 7,287 s on 16 vCPUs (Intel Xeon).", "ωB97X-D3(BJ) relaxation of a complex, its vibrations, and single points in four functionals, in PySCF, 2 runs (10 atoms): 2,330 to 4,451 s each on 16 vCPUs (AMD EPYC, Intel Xeon).", "CCSD(T) in a triple-zeta basis, and MP2 in that and a quadruple-zeta one, in PySCF, 2 runs (5 to 6 atoms): 1,318 to 3,024 s each on 32 vCPUs (AMD EPYC, Intel Xeon).", "CCSD(T) in a triple-zeta basis, and MP2 in that and a quadruple-zeta one, in PySCF, 2 runs (4 to 5 atoms): 11 to 26 s each on 4 vCPUs (AMD EPYC)."]}